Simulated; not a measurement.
{"formula": "CrV3S6", "space_group": "P6_322", "property": "Bader charges", "method": {"name": "r²SCAN, with Bader's analysis of the density", "program": "our DFT code", "known_error": "In our tests on over 100 crystals, our DFT code's and VASP's mean charges of an element differed by 0.01 e in the median, and by about 0.3 e at most, in perchlorates, where our DFT code's match a calculation with all the electrons."}, "notes": ["Sites are numbered by element in the order of the structure's list, and are given only where an element's atoms differ by 0.05 e or more.", "A Bader charge is not an oxidation state: in a salt it's usually smaller, and in an alloy it also counts how the atoms share the space.", "Our own script averages the atoms' charges, and gives any maximum of the density on a bond between two like atoms of a non-metal or metalloid to those atoms.", "Electrons between the atoms, as in an electride, count as an atom's unless the density has a maximum there.", "The remaining notes are on the crystal's structure and ground state.", "r²SCAN can give a metal moments that are too large, or that the real one lacks, and can choose the wrong order."], "caution": "The crystal's structure or ground state is in some doubt; see the notes after the results.", "values": {"mean_charges_e": {"Cr": 1.36, "V": 1.43, "S": -0.94}, "charges_of_unlike_sites_e": {"V1": 1.39, "V2": 1.45}, "mean_basin_volumes_Å3": {"Cr": 9.7, "V": 9.4, "S": 20.8}}, "structure": {"cell": {"a": 5.613, "c": 11.938}, "sites": [["Cr", "2c", "1/3", "2/3", 0.25], ["V", "2a", 0, 0, 0], ["V", "4f", "1/3", "2/3", 0.5024], ["S", "12i", 0.004, 0.3372, 0.1228]], "relaxed_in": "r²SCAN", "starting_structure": "a guess, made by putting other elements into another crystal's structure, and relaxing or resizing it with learned potentials"}, "ground_state": {"method": "r²SCAN", "program": "our DFT code", "energy_above_hull_meV_per_atom": 58, "magnetic_order": "ferrimagnetic"}, "notes_on_the_results": {"notes": ["The remaining notes are on the crystal's structure and ground state.", "The ground state's bands, in r²SCAN, touch or overlap only slightly, and that functional can close a real gap."]}, "run_times": {"this_property": ["Our DFT code, r²SCAN single point with Bader charges (20 atoms, 405 k-points, spin-polarised): 81 s on 16 vCPUs (Intel Xeon)."]}}